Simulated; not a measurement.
{"property": "formation energy and charge levels of a defect in a 2D semiconductor or insulator", "host": "monolayer SnS₂ (1T)", "formula": "SnS2", "defect": "an interstitial of H inside the layer", "symbol": "H_i", "series": ["Interstitials in monolayer SnS₂, with what is put in changing", "Monolayers with H as an interstitial, with the host changing"], "method": "Plane-wave PAW DFT, on a free-standing monolayer that repeats only in its plane, with no symmetry and no vibrations. r²SCAN+rVV10 made 12 rough relaxations in a cell of 36 sites at one k-point, from different sites, and from the lowest neutral shapes among 120 relaxations in the learned potential PET-MAD and in another.", "no_result": "No interstitial was found, since from every start the neutral atom came out of the layer or displaced another. In the lowest of their ends: One H lies 0.89 Å beyond the sheet's outer plane of atoms, leaning from its nearest atom, with 1 S at 1.36 Å.", "run_times": ["r²SCAN+rVV10 single point (36 atoms): 12 s on 4 vCPUs (AMD EPYC).", "r²SCAN+rVV10 rough relaxations of the search, up to eight in turn, in the DFT code, 2 runs (37 atoms): 795 to 841 s each on 4 vCPUs (Intel Xeon).", "relaxations with a learned potential, and not DFT (37 atoms): 10 s on one shared H100.", "relaxations with the learned potential PET-MAD, and not DFT (37 atoms): 213 s on 16 vCPUs (AMD EPYC)."]}